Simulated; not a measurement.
{"formula": "Fr4TiSe4", "space_group": "I-42m", "property": "effective masses", "method": {"name": "r²SCAN+rVV10 without spin–orbit coupling or phonons, as the bare bands' conductivity masses, averaged over each edge's carriers at 300 K", "program": "The DFT code and BoltzTraP2 26.3.1", "known_error": "In our tests against HSE06 with spin–orbit coupling, r²SCAN's mean masses were 8% off for the electrons of 12 semiconductors and 13% off for the holes of nine, which were mostly too light."}, "notes": ["A carrier's mass is the harmonic mean over directions.", "The distance to the next band is the least at one k-point, among the states within 0.1 eV of the edge.", "Spin–orbit coupling on its heavy atoms can change the masses markedly.", "Spin–orbit coupling splits a degenerate valence top, and can make the holes' density-of-states mass lighter.", "Coordinates of k are in the reciprocal axes of the conventional cell.", "The remaining notes are on the crystal's structure and ground state.", "Nearly all the compounds of Fr from which the hull is built are copies of like elements' compounds, so a missing competing phase is likelier than usual.", "The gap in r²SCAN+rVV10 is typically 20 to 30% too narrow, by our tests.", "With spin–orbit coupling a gap in r²SCAN+rVV10 is usually too narrow, so it needn't be nearer the real one than the gap without."], "values": {"electron_mass_mₑ": 2.9, "electron_masses_by_direction_mₑ": {"in the ab plane": 3.1, "along c": 2.5}, "electron_density_of_states_mass_mₑ": 2.7, "effective_density_of_conduction_states_at_300_K_per_cm3": 1.1e+20, "conduction_bottom_at": "zone-boundary point k = (0, 0, 1)", "distance_to_the_next_conduction_band_eV": 0.05, "hole_mass_mₑ": 2.4, "hole_masses_by_direction_mₑ": {"in the ab plane": 3.0, "along c": 1.7}, "hole_density_of_states_mass_mₑ": 4.9, "effective_density_of_valence_states_at_300_K_per_cm3": 2.7e+20, "valence_top_at": "zone-boundary point k = (0, 0, 1)", "distance_to_the_next_valence_band_eV": 0.0}, "structure": {"cell": {"a": 7.26, "c": 14.431}, "sites": [["Fr", "8i", 0.1948, 0.1948, 0.3547], ["Ti", "2a", 0, 0, 0], ["Se", "8i", 0.1899, 0.1899, 0.0974]], "relaxed_in": "r²SCAN+rVV10", "starting_structure": "a guess, made by putting other elements into another crystal's structure, with its cell estimated from like compounds, by learned potentials and a fit to DFT's volumes"}, "ground_state": {"method": "r²SCAN+rVV10", "program": "dft", "energy_above_hull_meV_per_atom": 0, "magnetic_order": "none"}, "notes_on_the_results": {"notes": ["Two bands meet at the valence top, to within 5 meV."]}, "run_times": {"this_property": ["r²SCAN+rVV10 single point with band energies (9 atoms, 32 k-points, bands at 20 k-points): 95 s on 4 vCPUs (Intel Xeon).", "r²SCAN+rVV10 single point with band energies, 4 runs (9 atoms, 32 k-points): from 62 s (bands at 128 k-points) to 2.2 min (bands at 320 k-points) on 16 vCPUs (Intel Xeon), summing to 6.5 min.", "BoltzTraP2, band interpolation and Boltzmann transport (9 atoms, 8 bands, 241 irreducible k-points): 4 s on 4 vCPUs (Intel Xeon).", "Together these used 1.8 vCPU-hours."]}}